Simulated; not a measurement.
{"formula": "Li7PaO6", "space_group": "P1", "property": "orbital make-up of the electronic states", "method": {"name": "r²SCAN, with Löwdin's projections of the states", "program": "our DFT code", "known_error": "In our tests on 61 crystals, our DFT code and VASP agreed within 0.05 eV on a centre and 1 point on a share nine times in ten, but another choice of orbitals often changes a share by 10 to 60% of itself, and typically moves a centre by 0.1 eV, or by 0.3 for an early metal's d and 0.7 for a metal's p."}, "notes": ["Our DFT code projects the states on free atoms' orbitals, made orthogonal by Löwdin's method, and our own script averages over energy, so counts and shares are approximate.", "A shell's centre is the mean energy of the middle 80% of its filled states, over all its element's atoms, and its marks are the means around their 10% and 90% points. Its count includes its share of the bonds, so a formally empty shell has one too.", "What a shell has below the lowest energy that is counted, as in the 2s bands of N, O and F, is left out, so its count can be short.", "Energies are from the valence-band top, and states are counted down to −12 eV. A shell may have gaps between its marks, so its centre is a mean and needn't be a level. Weight in a distant band can pull a mark far out, and the centre too.", "In reality the 5f states of Pa are much changed by spin–orbit coupling and by correlation, which are left out, so their figures are only a rough guide.", "The shares of the highest filled and the lowest empty state are means over any states that are degenerate with them. Those within 0.3 eV can differ, since a flatter band nearby can outweigh that state.", "The rest of the states lies in shells that aren't named, such as most elements' outer s, or in no orbital, as between the atoms. Most metals' empty p shells aren't projected on, so their neighbours' counts and shares take in part of that weight.", "The d shell of Pa is wide enough to take in part of the neighbours' states, so its weight in the filled states can be too high.", "The remaining notes are on the crystal's structure and ground state.", "Few compounds of Pa have been made, so a missing competing phase is likelier than usual.", "Where empty 5f levels set the gap, that in r²SCAN can be far narrower than a hybrid functional's, and we haven't tested it against measurement.", "With spin–orbit coupling a gap in r²SCAN is usually too narrow, so it needn't be nearer the real one than the gap without."], "structure": {"cell": {"a": 5.546, "b": 5.543, "c": 6.101, "alpha": 63.18, "beta": 64.95, "gamma": 61.46}, "sites": [["Li", "1a", 0, 0, 0], ["Li", "1a", 0.0185, 0.7404, 0.7814], ["Li", "1a", 0.1332, 0.467, 0.4865], ["Li", "1a", 0.3119, 0.3433, 0.0218], ["Li", "1a", 0.433, 0.0745, 0.7675], ["Li", "1a", 0.6393, 0.5787, 0.0085], ["Li", "1a", 0.8948, 0.1554, 0.3656], ["Pa", "1a", 0.5312, 0.8156, 0.4059], ["O", "1a", 0.1505, 0.0613, 0.6371], ["O", "1a", 0.2922, 0.9427, 0.1355], ["O", "1a", 0.3782, 0.4638, 0.6552], ["O", "1a", 0.6222, 0.2108, 0.1731], ["O", "1a", 0.761, 0.7716, 0.6452], ["O", "1a", 0.921, 0.5901, 0.1557]], "relaxed_in": "r²SCAN", "starting_structure": "a guess, made by putting other elements into another crystal's structure, and relaxing or resizing it with learned potentials"}, "values": {"filled_shells": {"Pa 6d": {"electrons_per_atom": 1.8, "centre_eV": -2.79, "lower_mark_eV": -3.3, "upper_mark_eV": -1.9}, "Pa 5f": {"electrons_per_atom": 1.5, "centre_eV": -1.39, "lower_mark_eV": -2.3, "upper_mark_eV": -0.4}, "O 2p": {"electrons_per_atom": 5.1, "centre_eV": -1.62, "lower_mark_eV": -2.9, "upper_mark_eV": -0.4}}, "shares_within_0.3_eV_of_the_valence_band_top_percent": {"O 2p": 87, "Pa 5f": 5, "the rest": 8}, "shares_within_0.3_eV_of_the_conduction_band_bottom_percent": {"Pa 5f": 98, "O 2p": 1, "the rest": 1}, "shares_of_the_highest_filled_state_percent": {"O 2p": 87, "Pa 5f": 5, "the rest": 8}, "shares_of_the_lowest_empty_state_percent": {"Pa 5f": 98, "Pa 6d": 1, "the rest": 1}}, "ground_state": {"method": "r²SCAN", "program": "our DFT code", "energy_above_hull_meV_per_atom": 0, "magnetic_order": "none"}, "run_times": {"this_property": ["Our DFT code, r²SCAN single point with density of states (14 atoms, 180 k-points, 1,584-point k-mesh for the density of states): 40 s on 16 vCPUs (AMD EPYC)."]}}